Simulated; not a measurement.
{"formula": "Fr2Hg3Po2", "space_group": "C2/m", "property": "orbital make-up of the electronic states", "method": {"name": "r²SCAN+rVV10, with Löwdin's projections of the states", "program": "our DFT code", "known_error": "In our tests on 61 crystals, our DFT code and VASP agreed within 0.05 eV on a centre and 1 point on a share nine times in ten, but another choice of orbitals often changes a share by 10 to 60% of itself, and typically moves a centre by 0.1 eV, or by 0.3 for an early metal's d and 0.7 for a metal's p."}, "notes": ["Our DFT code projects the states on free atoms' orbitals, made orthogonal by Löwdin's method, and our own script averages over energy, so counts and shares are approximate.", "A shell's centre is the mean energy of the middle 80% of its filled states, over all its element's atoms, and its marks are the means around their 10% and 90% points. Its count includes its share of the bonds, so a formally empty shell has one too.", "Energies are from the Fermi level, and states are counted down to −17 eV. A shell may have gaps between its marks, so its centre is a mean and needn't be a level. Weight in a distant band can pull a mark far out, and the centre too.", "Densities of states are of both spins, and are converged to about 5%, except beside narrow peaks and in dips. Those at the Fermi level are averaged over about 0.1 eV, so beside a steep edge they take in its tail.", "The empty d shell of Fr isn't projected on, though those of Ca, Sr and Ba are. So the other atoms' figures take in part of that weight, and can read up to about a fifth higher than they would beside one of those three.", "The rest of the states lies in shells that aren't named, such as most elements' outer s, or in no orbital, as between the atoms. Most metals' empty p shells aren't projected on, so their neighbours' counts and shares take in part of that weight.", "These states are calculated without spin–orbit coupling, which would split Hg 5d and Po 6p.", "The remaining notes are on the crystal's structure and ground state.", "Nearly all the compounds of Fr and Po from which the hull is built are copies of like elements' compounds, so a missing competing phase is likelier than usual.", "The ground state's two gaps alone don't show whether spin–orbit coupling has inverted the bands."], "caution": "The crystal's structure or ground state is in some doubt; see the notes after the results.", "structure": {"cell": {"a": 14.494, "b": 4.972, "c": 8.059, "beta": 89.51}, "sites": [["Fr", "4i", 0.3618, 0, 0.2584], ["Hg", "2a", 0, 0, 0], ["Hg", "4i", 0.0697, 0, 0.3819], ["Po", "4i", 0.3474, 0, 0.759]], "relaxed_in": "r²SCAN+rVV10", "starting_structure": "a guess, made by putting other elements into another crystal's structure, with its cell estimated from like compounds, by learned potentials and a fit to DFT's volumes"}, "values": {"filled_shells": {"Hg 5d": {"electrons_per_atom": 10.0, "centre_eV": -6.98, "lower_mark_eV": -7.8, "upper_mark_eV": -6.5}, "Po 6p": {"electrons_per_atom": 5.0, "centre_eV": -1.58, "lower_mark_eV": -4.5, "upper_mark_eV": -0.6}}, "states_at_the_fermi_level_per_eV_per_atom": 0.005, "mean_states_per_eV_per_atom_in_ranges_from_the_fermi_level": {"−1.5 to 0 eV": 0.65, "−0.3 to 0 eV": null, "0 to 0.3 eV": 0.008, "0 to 1.5 eV": 0.25}, "shares_at_the_fermi_level_percent": {"Po 6p": 69, "Hg 5d": 2, "the rest": 28}, "states_at_the_fermi_level_per_eV_per_atom_of_its_element": {"Hg 5d": 0.0, "Po 6p": 0.012}}, "ground_state": {"method": "r²SCAN+rVV10", "program": "our DFT code", "energy_above_hull_meV_per_atom": 46, "magnetic_order": "none"}, "notes_on_the_results": {"notes": ["No mean is given from −0.3 to 0 eV, since so many states lie near the range's far end that the table's steps of 0.05 eV, with a slight error in the Fermi level, could change it by over a tenth.", "Within 1.5 eV of the Fermi level the density of states, per eV and atom and averaged over about 0.1 eV, is highest (1.14) at the lower end of that range. Within 1.5 eV of the Fermi level it is lowest (0.003) at +0.05 eV.", "The remaining notes are on the crystal's structure and ground state.", "The ground state's bands, in r²SCAN+rVV10, touch or overlap only slightly, and that functional can close a real gap."]}, "run_times": {"this_property": ["Our DFT code, r²SCAN+rVV10 single point with density of states (7 atoms, 320 k-points, 1,568-point k-mesh for the density of states): 1.9 min on 16 vCPUs (Intel Xeon)."]}}